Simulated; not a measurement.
{"formula": "LiGd3SiS7", "space_group": "P6_3", "property": "magnetic ordering temperature, exchange couplings and magnons", "method": {"name": "r²SCAN fit to collinear orders' energies, with a classical Monte Carlo", "program": "The DFT code and UppASD 6.0.2", "known_error": "Our tests had too few crystals with such spins to give its error."}, "notes": ["These values belong to the calculated collinear order, which may well not be the real one, and another order would have others.", "The couplings are from the energies of collinear orders, with the relaxed crystal held. 13 runs were made, in cells of up to 48 atoms. The k-meshes have 12 to 36 points.", "The model leaves out anisotropy, which can hold a collinear order against a small gain.", "The Curie–Weiss temperature is much rougher than an ordering temperature, and can have the wrong sign where couplings compete.", "A coupling's neighbours are the number of such pairs that an atom of its first site has, on average.", "With the same couplings, quantum spins S would have mean-field and Curie–Weiss temperatures (S + 1)/S times as large as these classical ones.", "The model leaves out the spins' dipolar energy, which matters where they order at a few kelvin.", "The remaining notes are on the crystal's structure and ground state.", "The gap in r²SCAN is typically 20 to 30% too narrow, by our tests.", "r²SCAN can choose the wrong magnetic order, or give one to a crystal that really has none."], "caution": "Some of these results are doubtful; see the notes after them.", "values": {"curie_temperature_K": null, "mean_field_temperature_K": null, "curie_weiss_temperature_K": -7.2, "model_keeps_the_order": false, "magnon_bandwidth_meV": null, "mean_spins_with_what_they_induce_μB": {"Gd": 7.0}, "chief_couplings": [{"pair": "Gd–Gd", "distance_Å": 4.23, "neighbours": 2, "spins": "67% opposed", "J_meV": -0.09}, {"pair": "Gd–Gd", "distance_Å": 4.23, "neighbours": 2, "spins": "67% opposed", "J_meV": -0.06}, {"pair": "Gd–Gd", "distance_Å": 4.69, "neighbours": 2, "spins": "67% opposed", "J_meV": 0.17}, {"pair": "Gd–Gd", "distance_Å": 5.41, "neighbours": 2, "spins": "67% opposed", "J_meV": -0.89}, {"pair": "Gd–Gd", "distance_Å": 5.47, "neighbours": 2, "spins": "parallel", "J_meV": -0.01}, {"pair": "Gd–Gd", "distance_Å": 5.71, "neighbours": 2, "spins": "parallel", "J_meV": -0.05}, {"pair": "Gd–Gd", "distance_Å": 6.87, "neighbours": 2, "spins": "parallel", "J_meV": 0.01}]}, "structure": {"cell": {"a": 9.949, "c": 5.706}, "sites": [["Li", "2a", 0, 0, 0], ["Gd", "6c", 0.1286, 0.358, 0.2695], ["Si", "2b", "1/3", "2/3", 0.8563], ["S", "2b", "1/3", "2/3", 0.4887], ["S", "6c", 0.0896, 0.2471, 0.7396], ["S", "6c", 0.1083, 0.5854, 1.0024]], "relaxed_in": "r²SCAN", "starting_structure": "a guess, made by putting other elements into another crystal's structure, and relaxing or resizing it with learned potentials"}, "ground_state": {"method": "r²SCAN", "program": "dft", "energy_above_hull_meV_per_atom": 0, "magnetic_order": "ferrimagnetic", "kind_of_order_is_decided_in_this_method": false}, "notes_on_the_results": {"notes": ["They are fitted to E = −Σ J e·e over pairs of unit vectors, so a positive J favours parallel spins. There are 7 couplings, out to 6.9 Å, which take in those of longer bonds. The fit misses the energies by 0.01 meV per spin, where those energies span 1.6 meV per spin. One of the orders lies 0.23 meV per spin below the calculated order.", "All of one atom's couplings add up to: Gd +0.48 meV. In such a sum each counts as positive where it favours this order. In the model, parallel spins lie 1.2 meV per spin above this order, with the structure held.", "Cooled in UppASD, the model ends in a spiral or canted state, 0.42 meV per spin below this order. That gain is 63.7% of the cooled state's energy. In that state the Gd–Gd pairs at 5.41 Å that are parallel in this order have a mean cosine of −0.50, and the Gd–Gd pairs at 5.41 Å that are opposed in this order have a mean cosine of −0.50.", "In a classical Monte Carlo (UppASD) the cooled state orders at 1.1 K, against 5.1 K in mean field. Since that state isn't the collinear order that was calculated, neither of its temperatures is given as a value. In a ferrimagnet the Curie–Weiss temperature describes only the susceptibility far above the transition, and says little about the transition itself.", "The remaining notes are on the crystal's structure and ground state.", "The magnetic order is undecided, since the lowest states are too close to rank with confidence."]}, "run_times": {"this_property": ["r²SCAN single point, 12 runs (spin-polarised): from 9 s (24 atoms, 36 k-points) to 49 s (48 atoms, 18 k-points) on 16 vCPUs, summing to 4.6 min.", "r²SCAN single point (24 atoms, 36 k-points, spin-polarised): 70 s on 4 vCPUs (Intel Xeon).", "UppASD, classical Heisenberg Monte Carlo temperature scan with the model's ground state (6 spins and 42 couplings per cell, supercells of some thousands of spins): 29 s on 16 vCPUs (Intel Xeon).", "Together these used 86 vCPU-minutes."]}}